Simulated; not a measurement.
{"property": "segregation of a dopant, solute or vacancy to a planar fault", "host": "IrAl", "host_structure": "B2", "fault": "antiphase boundary on (1 1 0), with a shift of 1/2[1 -1 1]", "guest": "Mn on a site of Al", "series": ["Guests on sites of Al at the antiphase boundary on (1 1 0), with a shift of 1/2[1 -1 1] in B2 IrAl"], "definition": "A segregation energy is that of the cell with the guest at a site, less that with it at the reference, 11.7 Å from the fault's middle. A negative one means that the fault binds the guest. As the clean fault relaxed, its two sides moved 0.7 Å sideways from the ideal structure's.", "method": "r²SCAN in our DFT code, with plane waves and PAW, in a fixed periodic cell of 132 sites, in which the faults lie 23 Å apart and the guest 8.5 Å from its images. The learned potential PET-MAD, which knows no charge, relaxed 15 starts, with the guest or its neighbours pushed off each site. r²SCAN relaxed every atom, from each ideal site, keeping each start's symmetry. The plane waves faded out smoothly about a cutoff of 570 eV, with Gaussian smearing of 0.2 eV, and energies are taken to zero width. It was relaxed on 3×3×1 k-points, and its energy is on 9×8×2. Our DFT code's search for lower electronic states ran on each final structure, on the coarser mesh, and included magnetic ones. PBEsol and RPBE repeated the main sites as single points on r²SCAN's structures, at 360 and 360 eV. The structures were scaled by 0.999 for PBEsol and 1.013 for RPBE, which brings the pure host to that functional's own volume. As one of a random few per cent, r²SCAN's single points were repeated in VASP 6.6.1, at 520 eV and from our DFT code's moments, on the coarser mesh and with our DFT code's change to the finer one added. There is no spin–orbit coupling, and no vibration or temperature. Neighbours are listed out to 3.16 Å, or to 1.22 times the nearest one's distance if that is more.", "known_errors": "These segregation energies haven't been checked against measurements. Wider or longer cells, or denser k-meshes, moved the energies of ten substitutional solutes in nonmagnetic elemental metals by 0.005 eV (5%) on average, and at most by 0.02. Larger cells weren't tried in compounds. A search with three times the starts and no symmetry changed one of 13 cases drawn at random, none of them an interstitial, by over 0.01 eV. That was Ni in TiN, by 0.06, which can leave its site in several directions. A metal's expansion is an estimate, corrected by the finer mesh's stress and a guessed stiffness, and can differ by 0.05 Å from its relaxed structure's.", "segregation_energy_on_the_site_nearest_the_fault's_middle_eV": {"r2SCAN": 0.377, "PBEsol": 0.275, "RPBE": 0.301, "r2SCAN in VASP": 0.376}, "agreement": "The methods agree on the sign. They span 0.102, or 31% of their mean size.", "lowest_site_near_the_fault": {"height_ang": 5.33, "segregation_energy_eV": {"r2SCAN": 0.227, "PBEsol": 0.179, "RPBE": 0.187, "r2SCAN in VASP": 0.228}}, "sites": [{"height_ang": 1.06, "segregation_energy_eV": {"r2SCAN": 0.377, "PBEsol": 0.275, "RPBE": 0.301, "r2SCAN in VASP": 0.376}, "r2SCAN": {"without_the_guest": {"neighbours_ang": "1 Ir at 2.554, 2 Ir at 2.563, 2 Ir at 2.625, 2 Ir at 2.670, 2 Al at 2.826, 1 Al at 2.950, 2 Al at 2.994, 1 Al at 3.061", "bader_charge_e": 2.23}, "neighbours_ang": "1 Ir at 2.570, 2 Ir at 2.591, 2 Ir at 2.635, 2 Ir at 2.713, 2 Al at 2.800, 1 Al at 2.946, 2 Al at 2.979, 1 Al at 3.080", "move_off_the_site_ang": 0.03, "bader_charge_e": 0.9, "moment_muB": 3.67, "segregation_on_the_coarser_mesh_eV": 0.361}}, {"height_ang": 3.19, "segregation_energy_eV": {"r2SCAN": 0.291, "PBEsol": 0.139, "RPBE": 0.195, "r2SCAN in VASP": 0.295}, "r2SCAN": {"without_the_guest": {"neighbours_ang": "2 Ir at 2.535, 2 Ir at 2.590, 2 Ir at 2.597, 2 Ir at 2.641, 1 Al at 2.950, 2 Al at 2.994, 1 Al at 2.999, 1 Al at 3.018, 1 Al at 3.061", "bader_charge_e": 2.32}, "neighbours_ang": "2 Ir at 2.565, 3 Ir at 2.614, 1 Ir at 2.618, 2 Ir at 2.660, 1 Al at 2.934, 2 Al at 2.980, 1 Al at 2.984, 1 Al at 3.009, 1 Al at 3.051", "move_off_the_site_ang": 0.0, "bader_charge_e": 0.96, "moment_muB": 3.62, "segregation_on_the_coarser_mesh_eV": 0.263}}, {"height_ang": 5.33, "segregation_energy_eV": {"r2SCAN": 0.227, "PBEsol": 0.179, "RPBE": 0.187, "r2SCAN in VASP": 0.228}, "r2SCAN": {"without_the_guest": {"neighbours_ang": "2 Ir at 2.547, 4 Ir at 2.593, 2 Ir at 2.616, 3 Al at 2.993, 1 Al at 2.999, 1 Al at 3.005, 1 Al at 3.018", "bader_charge_e": 2.33}, "neighbours_ang": "2 Ir at 2.593, 4 Ir at 2.622, 2 Ir at 2.639, 1 Al at 2.965, 3 Al at 2.978, 1 Al at 2.991, 1 Al at 3.014", "move_off_the_site_ang": 0.01, "bader_charge_e": 0.97, "moment_muB": 3.78, "segregation_on_the_coarser_mesh_eV": 0.221}}, {"height_ang": 9.57, "segregation_energy_eV": {"r2SCAN": 0.022}, "r2SCAN": {"without_the_guest": {"neighbours_ang": "2 Ir at 2.579, 6 Ir at 2.593, 4 Al at 2.994, 2 Al at 3.000", "bader_charge_e": 2.33}, "neighbours_ang": "2 Ir at 2.617, 6 Ir at 2.627, 4 Al at 2.975, 1 Al at 2.980, 1 Al at 2.985", "move_off_the_site_ang": 0.0, "bader_charge_e": 0.96, "moment_muB": 3.82, "segregation_on_the_coarser_mesh_eV": 0.026}}, {"height_ang": 11.69, "role": "the reference", "stands_at_eV": 0.0, "r2SCAN": {"without_the_guest": {"neighbours_ang": "4 Ir at 2.588, 4 Ir at 2.593, 4 Al at 2.993, 2 Al at 2.998", "bader_charge_e": 2.33}, "neighbours_ang": "8 Ir at 2.626, 4 Al at 2.976, 2 Al at 2.979", "move_off_the_site_ang": 0.0, "bader_charge_e": 0.96, "moment_muB": 3.82}}], "relaxation_volume_at_the_reference_from_the_cell's_pressure_r2SCAN_ang3": 1.1, "clean_fault_r2SCAN": {"energy_mJ_per_m2": 576, "expansion_along_the_normal_ang": 0.19, "volume_for_each_site_ang3": 13.52}, "perfect_crystal_r2SCAN": {"space_group": "Pm-3m (221)", "unstrained_cell_to_which_the_indices_refer": {"a_ang": 2.994, "b_ang": 2.994, "c_ang": 2.994, "alpha": 90.0, "beta": 90.0, "gamma": 90.0}, "bulk_modulus_at_fixed_shape_and_sites_GPa": 250}, "structures_r2SCAN": {"about": "The atoms are those nearest the guest, in Å from it, with z along the fault's normal.", "cell_ang": [[0.0, 8.467, 0.0], [-8.981, 0.0, 0.0], [-1.497, 0.723, 23.471]], "at_a_height_of_1.06_ang": ["Mn 0.000 0.000 0.000", "Ir -0.002 1.160 -2.293", "Ir -1.512 -2.099 0.124", "Ir 1.515 -2.101 0.123", "Ir 1.502 2.161 0.108", "Ir -1.503 2.164 0.106", "Ir -1.508 -0.090 2.253", "Ir 1.509 -0.090 2.254", "Al 1.495 -0.945 -2.169", "Al -1.499 -0.945 -2.169", "Al -0.001 2.012 2.152", "Al -2.979 -0.001 0.039", "Al 2.980 -0.002 0.039", "Al 0.001 -2.196 2.159", "Ir -0.001 -3.097 -2.260", "Ir 2.986 1.134 -2.255", "Ir -2.987 1.135 -2.255", "Al -2.991 2.028 2.164", "Al 2.991 2.029 2.164", "Al 1.502 3.299 -2.176", "Al -1.505 3.300 -2.176", "Al 0.001 4.232 0.033", "Al 0.000 -0.105 4.301", "Al 2.997 -2.209 2.171", "Al -2.996 -2.209 2.171", "Ir -0.001 -0.870 -4.385", "Al 1.503 1.250 -4.315", "Al -1.505 1.250 -4.316"], "at_the_reference": ["Mn 0.000 0.000 0.000", "Ir -1.516 -0.001 2.142", "Ir 1.516 0.001 -2.142", "Ir 1.515 -0.001 2.143", "Ir -1.515 0.001 -2.143", "Ir 1.516 -2.145 0.000", "Ir 1.515 2.145 0.000", "Ir -1.515 -2.145 0.000", "Ir -1.516 2.145 0.000", "Al 2.974 0.000 0.000", "Al -2.974 0.000 0.000", "Al 0.000 -2.102 -2.108", "Al 0.000 2.102 2.108", "Al 0.000 -2.105 2.107", "Al 0.000 2.105 -2.107", "Al 0.000 4.234 0.000", "Al 2.993 2.116 2.121", "Al -2.993 -2.116 -2.121", "Al 2.993 -2.119 2.121", "Al 2.994 -2.116 -2.121", "Al -2.994 2.116 2.121", "Al -2.993 2.119 -2.121", "Al 2.994 2.119 -2.121", "Al -2.994 -2.119 2.121", "Al -0.001 -0.006 4.245", "Al 0.001 0.006 -4.245"]}, "run_times": ["r²SCAN relaxation of the perfect crystal, in our DFT code (2 atoms): 17 s on 8 vCPUs (AMD EPYC).", "a search of a boundary's structures on the learned potential PET-MAD (22 atoms): 32 s on 16 vCPUs (AMD EPYC).", "r²SCAN relaxation of a fault, with single points of it and of the perfect crystal, in our DFT code (22 atoms): 722 s on 16 vCPUs (AMD EPYC).", "a search of a guest's sites and forms on the learned potential PET-MAD (132 atoms): 44 s on 16 vCPUs (Intel Xeon).", "r²SCAN runs of the wide cell without a guest, in our DFT code, 2 runs (132 atoms): 378 to 1,190 s each on 16 vCPUs (AMD EPYC 9755, Intel Xeon).", "r²SCAN relaxation and single point of a guest at one site, in our DFT code (132 atoms): 1,365 s on 32 vCPUs (AMD EPYC).", "r²SCAN relaxation and single point of a guest at one site, in our DFT code, 4 runs (132 atoms): 59 to 71 s each on one H100.", "PBEsol search for the perfect crystal's volume, in our DFT code (2 atoms): 5 s on 8 vCPUs (AMD EPYC).", "PBEsol single points on r²SCAN's structures, in our DFT code (132 atoms): 1,286 s on 16 vCPUs (Intel Xeon).", "PBEsol single points on r²SCAN's structures, in our DFT code, 3 runs (132 atoms): 31 s each on one H100.", "RPBE search for the perfect crystal's volume, in our DFT code (2 atoms): 6 s on 8 vCPUs (AMD EPYC).", "RPBE single points on r²SCAN's structures, in our DFT code (132 atoms): 1,349 s on 16 vCPUs (Intel Xeon Platinum 8259CL).", "RPBE single points on r²SCAN's structures, in our DFT code (132 atoms): 742 s on 32 vCPUs (Intel Xeon).", "RPBE single points on r²SCAN's structures, in our DFT code, 2 runs (132 atoms): 31 s each on one H100."]}